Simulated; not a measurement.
{"formula": "KBa3RuO6", "space_group": "R-3c", "property": "magnetic ground state among collinear orders", "method": {"name": "r²SCAN", "program": "dft", "known_error": "On insulators without a U in our tests, it told rightly whether a magnet has a net moment or is an antiferromagnet in 124 of 135, missed measured ordered moments by 0.4 μB on average, and gave an order to 9 of 22 that really have none. Its competing phases and elements may have used any of our builds. Put on one zero, their energies agreed within 0.13 meV per atom in nine of ten, but about one magnetic run in fifty ended in another state."}, "notes": ["The moments are spins alone, and a site's is that within a sphere whose radius is about 0.4 of its atom's shortest bond. That holds only a third to three quarters of a 4d or 5d ion's spin."], "caution": "Some of these results are doubtful; see the notes after them.", "structure": {"cell": {"a": 10.072, "c": 12.684}, "sites": [["K", "6a", 0, 0, 0.25], ["Ba", "18e", 0.3596, 0, 0.25], ["Ru", "6b", 0, 0, 0], ["O", "36f", 0.0186, 0.171, 0.4101]], "relaxed_in": "r²SCAN", "starting_structure": "a guess, made by putting other elements into another crystal's structure, and relaxing or resizing it with learned potentials"}, "values": {"magnetic_order": "antiferromagnetic", "kind_of_order_is_decided_in_this_method": true, "net_moment_μB_per_formula_unit": 0.0, "site_moments_μB": {"Ru": [1.58, -1.58], "O": [0.12, -0.12]}, "list_of_orders": [{"order": "the ground state's order (spins opposed in all of the Ru–Ru pairs at 6.19 Å and none at 7.19 Å)", "energy_meV_per_magnetic_atom": -9.4}, {"order": "spins opposed in 2/3 of the Ru–Ru pairs at 6.19 Å and 2/3 at 7.19 Å", "energy_meV_per_magnetic_atom": -5.2}, {"order": "spins opposed in half of the Ru–Ru pairs at 6.19 Å and 1/3 at 7.19 Å", "energy_meV_per_magnetic_atom": -4.8}, {"order": "spins opposed in half of the Ru–Ru pairs at 6.19 Å and all at 7.19 Å", "energy_meV_per_magnetic_atom": -4.7}, {"order": "parallel spins", "energy_meV_per_magnetic_atom": 0}]}, "ground_state": {"method": "r²SCAN", "program": "dft", "energy_above_hull_meV_per_atom": 0}, "notes_on_the_results": {"notes": ["By their coarse meshes of k-points, the list's energies can be several meV off.", "Spins are opposed in all of the Ru–Ru pairs at 6.19 Å and in all at 6.34 Å. The spins form alternating (101) layers, 3.6 Å apart. With its spins parallel, the net moment is 3.00 μB per formula unit, which counts the spin outside the spheres too.", "This is the lowest state found from seven collinear starts. The list's distances and energies, per Ru, are from rougher runs with fewer k-points, on the structure relaxed from parallel spins. With the full k-points, and relaxed only where that promised a gain, this state lies 9.4 meV per Ru below parallel spins. Relaxing this order promised next to no gain, so its structure is the one to which the parallel start relaxed. The list leaves out further states, from −4.1 up.", "Without a U, the gap in r²SCAN of a compound with moments on an open d shell can be several times too narrow.", "The ground state leaves out spin–orbit coupling, which is strong on Ru, and can change or remove the moments, and with them the order and any gap."]}}